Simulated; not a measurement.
{"formula": "Pd3Ga", "space_group": "P4/mbm", "property": "Bader charges", "method": {"name": "r²SCAN, with Bader's analysis of the density", "program": "our DFT code", "known_error": "In our tests on over 100 crystals, our DFT code's and VASP's mean charges of an element differed by 0.01 e in the median, and by about 0.3 e at most, in perchlorates, where our DFT code's match a calculation with all the electrons."}, "notes": ["A Bader charge is not an oxidation state: in a salt it's usually smaller, and in an alloy it also counts how the atoms share the space.", "Our own script averages the atoms' charges, and gives any maximum of the density on a bond between two like atoms of a non-metal or metalloid to those atoms.", "Electrons between the atoms, as in an electride, count as an atom's unless the density has a maximum there."], "structure": {"cell": {"a": 5.371, "c": 4.096}, "sites": [["Pd", "2a", 0, 0, 0], ["Pd", "4h", 0.1918, 0.6918, 0.5], ["Ga", "2d", 0, 0.5, 0]], "relaxed_in": "r²SCAN", "starting_structure": "a guess, made by putting other elements into another crystal's structure, and relaxing or resizing it with learned potentials"}, "values": {"mean_charges_e": {"Pd": -0.24, "Ga": 0.72}, "mean_basin_volumes_Å3": {"Pd": 15.9, "Ga": 11.5}}, "ground_state": {"method": "r²SCAN", "program": "our DFT code", "energy_above_hull_meV_per_atom": 14, "magnetic_order": "none"}, "run_times": {"this_property": ["Our DFT code, r²SCAN single point with Bader charges (8 atoms, 768 k-points): 21 s on 4 vCPUs (AMD EPYC)."]}}